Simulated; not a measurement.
{"film": "amorphous In–Zn oxide (In:Zn = 1:2)", "defect": "one H in an oxygen vacancy", "series": "Single H atoms in oxygen vacancies in amorphous In–Zn oxide (In:Zn = 1:2), from site to site", "method": "Plane-wave PAW DFT in our DFT code, at the one k-point (¼, ¼, ¼) and at the film's own fixed lattice. r²SCAN found the structures, with the middle of a smooth cutoff at 330 eV in the searches and then at 540 eV. HSE06, DD-PBE0 and HISS are single points at those structures, at 510 eV. DD-PBE0 has 1/ε∞ = 0.249 of exact exchange, by the film's calculated ε∞, and HISS is a double range-separated hybrid. An even number of electrons was relaxed without spin, and then tested for a lower magnetic state in r²SCAN, but in the hybrids only at saddles with a narrow gap. \"HSE06, relaxed\" is no single point, but has each structure converged again in HSE06. At each charge DFT relaxed starting structures about the site, and for a full shell that stayed there a learned potential proposed more. The lowest form at the site was taken, which needn't be the lowest in the cell. Where hops were searched, it then settled, step by step, into any lower minimum that it reaches with its electrons kept, either over less than 0.2 eV or, if that minimum is no hop away, by a way no higher than its lowest hop. Values are for the settled form unless they say otherwise. Only forms with the H on metal were searched, and a hydroxyl beside trapped electrons may lie lower. Further electrons count as the defect's if a metal within 4.2 Å of the H has a good share of them, so their trap may be a new bond beside it. Some starts at −1 moved metals or an O by 1 to 3 Å to make room for one, and how fast such a form arises is unknown. The learned potential followed up only the first round of those starts, and only where that gave a new or lower form. A hop moves an O or H by over 1.5 Å to another site, or changes what an H is bonded to. It keeps any trapped electrons at every minimum and saddle on its way, and in r²SCAN has a barrier back of at least 0.15 eV. Its barrier is r²SCAN's highest saddle over the start, with no zero-point energy or correction for images. Where it has several, those within 0.1 eV of that one were tested too, and some lower ones, as where its prefactor is large. Its rate adds the waiting time over any of them that lengthens the wait by a quarter or more in some method. An untested one may still be the slowest. A rate is along that one way, and counts no time in any minimum but the start. A hop's end may fall further. A single hop may be undone, so these aren't the activation energies of diffusion. Climbing-image nudged elastic bands (NEBs) ran towards the likeliest neighbouring minima. A saddle was sought at each hump, and any that converged was relaxed down both sides, until saddles, or NEBs with no hump, joined the two ends, or a few rounds had run. The lowest hops found are given, with each sort of end in turn. Rates are from harmonic transition-state theory with quantum modes and no thermal expansion, times Skodje and Truhlar's tunnelling factor for a parabolic barrier. A prefactor is one saddle's rate divided by exp(−barrier/kT), so it includes the zero-point energy, which the barrier leaves out. Every method's rate has r²SCAN's prefactor, in which any other mode within 15 cm⁻¹ of zero counts as 15. The modes are the whole cell's, at the lower cutoff. Structures and charges are r²SCAN's. In, Ga and Zn count as bonded to O within 2.65, 2.35 and 2.5 Å, and to H within 2.45, 2.2 and 2.25. A bond to O is broken or made if it passes that by 0.15 Å on both sides. Coordinates are in Å from the O, the vacant site, the H or the middle of two H.", "film's_making": "The film is modelled by 7 cubic, periodic and stoichiometric cells of 156 atoms, with no surface and no hydrogen of their own. A learned potential cooled each from a melt, at 10 K/ps from 1,900 to 700 K, at no pressure. 1 more of this film's cells was dropped for beginning to crystallise. r²SCAN relaxed the cells to zero pressure, though a cube keeps a shear stress of about 1 GPa, and aged them: it put a vacancy (neutral, and +2) or a proton at each O, or a hydride beside each metal atom, relaxed, undid that and relaxed again, and kept any form that was over 0.04 eV lower with no O–O or metal–metal bond. A wider search can still find lower ones. A sputtered or ALD film isn't made so, and its structure may differ.", "known_errors": "At 34 sites r²SCAN's search was repeated with twice the effort and another seed. Of their 50 lowest barriers, 37 stayed within 0.05 eV. The rest moved by a median of 24%, and three several-fold, mostly as the defect began in another form. At the full cutoff and with opposite finite differences, 12 hops' r²SCAN prefactors moved by 0.08 of a decade (root mean square; 20%), but the harmonic approximation itself wasn't tested. Converged again in cells eight times as large, in r²SCAN at the lower cutoff, 61 barriers moved by 0.10 eV (root mean square; 12% of their mean), and most where the defect rearranges the film widely. Nine more had saddles whose filled level lay over r²SCAN's conduction edge or within 0.3 eV of it, and at least four of those ionised. Even with their electrons kept at the defect, the nine fell by 25% on average (17% in HSE06 at those structures), and two by over 75%. At the same structures, 31 r²SCAN barriers differed in VASP by 0.05 eV (root mean square; 6%). Against the RPA at the same structures, 36 barriers of defects with H were on average 12% lower in r²SCAN, and 7 to 8% in HSE06 and DD-PBE0, while HISS's scattered by 12%. For 24 of bare vacancies, the root mean square difference was 5% in HSE06 and DD-PBE0, 10% in r²SCAN and 14% in HISS.", "lab_check": "We found no measured barrier or rate that is known to be this defect's, so these values are unchecked. Models of films' anneals and transistors' drift that were built on like calculations have missed their tests against measurements.", "cell": {"atoms": "In24 Zn48 O84", "side_Å": 12.53, "film's_density_g/cm³": 6.17}, "site": "cell 2, site 94 (InZn3), an O that was chosen at random, apart from its cell's others", "charges": [{"charge": "+1", "start": {"vacant_O_site_in_the_perfect_film": {"its_metals_(and_how_many_O_each_has)": "Zn at 1.89 Å (4 O), Zn at 2.01 Å (4 O), In at 2.12 Å (6 O), Zn at 2.17 Å (4 O)", "Bader_charge_e": -1.28, "electron's_potential_energy_over_the_mean_at_O_eV": -0.0}, "hydrogen_is": "H on metal", "hydrogen": [{"nearest_O_Å": 2.764, "its_metals": "Zn at 1.61 Å (3 O), Zn at 1.76 Å (3 O)", "Bader_charge_e": -0.42}]}, "search": "61 relaxations at neighbouring places, 70 NEBs and 80 saddles", "ionising": "It can give electrons to the conduction band, as it becomes a hydroxyl. In r²SCAN the lowest such way found has its top 1.86 eV over the start. That is only an upper bound, and has no rate, since the band lies well over its true edge at this k-point.", "hops": [{"hop": "from H on metal to a hydroxyl", "saddles_on_the_way": 4, "H_moves_Å": [2.33], "film's_change": {"furthest_move": "In by 1.45 Å", "move_over_0.5_Å": "1 In, 10 O and 7 Zn", "bonds_broken": "4 In–O and 9 Zn–O", "bonds_made": "3 In–O and 10 Zn–O"}, "saddle": {"its_unstable_mode_moves_most": "H", "hydrogen": [{"nearest_O_Å": 1.589, "its_metals": "Zn at 1.85 Å (3 O), In at 1.88 Å (3 O)", "Bader_charge_e": -0.1}], "atoms_within_3.5_Å_of_the_moving_H_xyz": "H 0.00 0.00 0.00; O -0.75 0.95 -1.03; Zn 1.78 0.54 -0.02; In -0.30 -1.18 1.43; Zn -2.48 0.22 -0.73; O 1.13 2.16 0.96; O -2.38 -0.93 0.94; O 1.81 0.78 -1.94; Zn -0.03 0.75 -2.87; In -0.53 2.90 -0.38; Zn -0.49 -2.47 -1.80; Zn 0.42 1.80 2.76; O -0.76 -3.20 0.89; O 3.38 -0.51 0.12; O -0.26 -1.18 -3.22", "imaginary_wavenumber_cm⁻¹": 835}, "end": {"hydrogen_is": "a hydroxyl", "hydrogen": [{"nearest_O_Å": 0.974, "next_O_Å": 2.21, "between_those_O_Å": 2.67, "nearest_O's_metals": "Zn at 1.96 Å (4 O), Zn at 2.06 Å (5 O), In at 2.15 Å (5 O)", "Bader_charge_e": 0.53}], "trapped_electrons": {"of_the_highest_filled_level": "In with 3 O has 20% (and gains 0.87 e), Zn with 3 O has 10% (and gains 0.26 e)", "closest_of_those_metals": "In–Zn at 2.73 Å, against 3.60 in the perfect film"}}, "end_over_the_start_eV": {"r²SCAN": 0.13, "HSE06": 0.1, "DD-PBE0": 0.1, "HISS": 0.39, "HSE06, relaxed": 0.1}, "barrier_eV": {"r²SCAN": 1.27, "HSE06": 1.37, "DD-PBE0": 1.38, "HISS": 1.71, "HSE06, relaxed": 1.37}, "barrier's_range_across_methods": {"eV": 0.44, "percent_of_their_mean": 31}, "zero-point_change_eV": -0.11, "rates": {"100 °C": {"prefactor_THz": 2000.0, "log10_of_the_rate_per_second": {"r²SCAN": -1.8, "HSE06": -3.2, "DD-PBE0": -3.3, "HISS": -7.8, "HSE06, relaxed": -3.2}, "range_in_decades": 5.9, "H's_rate_over_D's": 2.4}, "250 °C": {"prefactor_THz": 920.0, "log10_of_the_rate_per_second": {"r²SCAN": 2.7, "HSE06": 1.8, "DD-PBE0": 1.7, "HISS": -1.5, "HSE06, relaxed": 1.8}, "range_in_decades": 4.2, "H's_rate_over_D's": 1.8}, "400 °C": {"prefactor_THz": 660.0, "log10_of_the_rate_per_second": {"r²SCAN": 5.3, "HSE06": 4.6, "DD-PBE0": 4.5, "HISS": 2.0, "HSE06, relaxed": 4.6}, "range_in_decades": 3.3, "H's_rate_over_D's": 1.6}}}, {"hop": "from H on metal to a hydroxyl", "saddles_on_the_way": 3, "H_moves_Å": [2.03], "film's_change": {"furthest_move": "Zn by 1.20 Å", "move_over_0.5_Å": "5 Zn, 1 In and 6 O", "bonds_broken": "4 In–O and 6 Zn–O", "bonds_made": "3 In–O and 8 Zn–O"}, "saddle": {"its_unstable_mode_moves_most": "H", "hydrogen": [{"nearest_O_Å": 1.521, "its_metals": "Zn at 2.05 Å (3 O), In at 2.07 Å (4 O)", "Bader_charge_e": -0.03}], "atoms_within_3.5_Å_of_the_moving_H_xyz": "H 0.00 0.00 0.00; O 1.11 -0.96 0.38; Zn -0.40 1.61 -1.20; In -1.99 0.18 0.53; Zn 1.34 -1.16 -1.61; Zn 2.37 0.33 1.12; O 2.04 0.67 -1.89; O -1.47 -0.79 2.36; O -2.26 -2.04 -0.24; O -0.19 -1.97 -2.53; O -0.57 3.38 -0.16", "imaginary_wavenumber_cm⁻¹": 1225}, "end": {"hydrogen_is": "a hydroxyl", "hydrogen": [{"nearest_O_Å": 0.967, "next_O_Å": 2.63, "between_those_O_Å": 3.47, "nearest_O's_metals": "Zn at 2.02 Å (4 O), Zn at 2.03 Å (4 O), Zn at 2.08 Å (4 O)", "Bader_charge_e": 0.56}], "trapped_electrons": {"of_the_highest_filled_level": "In with 4 O has 19% (and gains 0.75 e), Zn with 3 O has 17% (and gains 0.36 e)", "closest_of_those_metals": "In–Zn at 2.60 Å, against 3.60 in the perfect film"}}, "end_over_the_start_eV": {"r²SCAN": 0.29, "HSE06": 0.21, "DD-PBE0": 0.22, "HISS": 0.31}, "barrier_eV": {"r²SCAN": 1.49, "HSE06": 1.6, "DD-PBE0": 1.61, "HISS": 1.92, "HSE06, relaxed": 1.59}, "barrier's_range_across_methods": {"eV": 0.43, "percent_of_their_mean": 26}, "zero-point_change_eV": -0.1, "rates": {"100 °C": {"prefactor_THz": 800.0, "log10_of_the_rate_per_second": {"r²SCAN": -5.2, "HSE06": -6.6, "DD-PBE0": -6.8, "HISS": -11.0, "HSE06, relaxed": -6.6}, "range_in_decades": 5.8, "H's_rate_over_D's": 4.1}, "250 °C": {"prefactor_THz": 230.0, "log10_of_the_rate_per_second": {"r²SCAN": 0.0, "HSE06": -1.0, "DD-PBE0": -1.1, "HISS": -4.1, "HSE06, relaxed": -0.9}, "range_in_decades": 4.2, "H's_rate_over_D's": 2.3}, "400 °C": {"prefactor_THz": 140.0, "log10_of_the_rate_per_second": {"r²SCAN": 3.0, "HSE06": 2.2, "DD-PBE0": 2.1, "HISS": -0.2, "HSE06, relaxed": 2.3}, "range_in_decades": 3.2, "H's_rate_over_D's": 1.9}}, "notes": ["At the end, relaxing in HSE06 led to another structure, with a move of 1.0 Å, so that has no value."]}, {"hop": "H moves among the metals", "saddles_on_the_way": 4, "H_moves_Å": [2.79], "film's_change": {"furthest_move": "O by 1.20 Å", "move_over_0.5_Å": "9 O and 8 Zn", "bonds_broken": "2 In–O and 9 Zn–O", "bonds_made": "5 In–O and 9 Zn–O"}, "saddle": {"its_unstable_mode_moves_most": "H", "hydrogen": [{"nearest_O_Å": 2.043, "its_metals": "Zn at 1.56 Å (3 O), Zn at 2.23 Å (4 O)", "Bader_charge_e": -0.36}], "atoms_within_3.5_Å_of_the_moving_H_xyz": "H 0.00 0.00 0.00; Zn 1.42 0.59 -0.28; O -1.87 -0.05 0.81; Zn 0.53 -1.89 -1.05; O 1.01 -0.32 -2.20; In -0.96 -1.54 1.78; Zn -0.75 0.28 -2.71; O 2.47 0.30 1.38; In -1.74 1.91 1.41; O -0.60 -3.01 0.38; O 2.20 -2.26 -0.14; O 0.04 2.01 2.51; O 2.54 2.16 -0.57; O 0.44 -1.19 3.21", "imaginary_wavenumber_cm⁻¹": 333}, "end": {"hydrogen_is": "H on metal", "hydrogen": [{"nearest_O_Å": 2.294, "its_metals": "Zn at 1.66 Å (3 O), Zn at 1.88 Å (4 O), In at 1.98 Å (4 O)", "Bader_charge_e": -0.43}]}, "end_over_the_start_eV": {"r²SCAN": 1.71, "HSE06": 1.85, "DD-PBE0": 1.86, "HISS": 2.12, "HSE06, relaxed": 1.84}, "barrier_eV": {"r²SCAN": 1.88, "HSE06": 2.02, "DD-PBE0": 2.03, "HISS": 2.26, "HSE06, relaxed": 2.01}, "barrier's_range_across_methods": {"eV": 0.38, "percent_of_their_mean": 19}, "zero-point_change_eV": -0.06, "rates": {"100 °C": {"prefactor_THz": 99.0, "log10_of_the_rate_per_second": {"r²SCAN": -11.3, "HSE06": -13.4, "DD-PBE0": -13.5, "HISS": -16.5, "HSE06, relaxed": -13.1}, "range_in_decades": 5.2, "H's_rate_over_D's": 1.5}, "250 °C": {"prefactor_THz": 80.0, "log10_of_the_rate_per_second": {"r²SCAN": -4.2, "HSE06": -5.6, "DD-PBE0": -5.7, "HISS": -7.9, "HSE06, relaxed": -5.5}, "range_in_decades": 3.7, "H's_rate_over_D's": 1.4}, "400 °C": {"prefactor_THz": 74.0, "log10_of_the_rate_per_second": {"r²SCAN": -0.2, "HSE06": -1.3, "DD-PBE0": -1.4, "HISS": -3.0, "HSE06, relaxed": -1.2}, "range_in_decades": 2.9, "H's_rate_over_D's": 1.4}}}]}], "note_on_the_runs": "A run of rough relaxations has up to four, with the time of all and the steps of the longest.", "run_times": ["rough r²SCAN relaxations of a search, in our DFT code, 23 runs (156 atoms): 416 to 1,885 s each on 4 vCPUs (AMD EPYC, Intel Xeon).", "rough r²SCAN bands, with their saddles and descents, in our DFT code, 32 runs (156 atoms): 102 to 3,501 s each on 8 vCPUs (AMD EPYC, Intel Xeon).", "rough r²SCAN bands, with their saddles and descents, in our DFT code, 38 runs (156 atoms): 183 to 6,014 s each on 4 vCPUs (AMD EPYC, Intel Xeon).", "r²SCAN saddle search and single point, in our DFT code, 4 runs (156 atoms): 188 to 576 s each on 8 vCPUs (AMD EPYC, Intel Xeon).", "single points in HSE06, DD-PBE0, HISS, with the search for lower states, in our DFT code, 5 runs (156 atoms): 35 to 62 s each on one H100.", "HSE06 saddle search and single point, in our DFT code, 3 runs (156 atoms): 25 to 28 s each on one H100.", "r²SCAN relaxation and single point, in our DFT code, 3 runs (156 atoms): 208 to 416 s each on 8 vCPUs (Intel Xeon).", "HSE06 relaxation and single point, in our DFT code, 2 runs (156 atoms): 26 to 33 s each on one H100.", "the whole cell's rough r²SCAN force constants, by finite differences, in our DFT code, 4 runs (156 atoms): 144 to 198 s each on one H100.", "single points in HSE06, DD-PBE0, HISS, with the search for lower states, in our DFT code (156 atoms): 967 s on 16 vCPUs (Intel Xeon 6975P-C).", "HSE06 relaxation and single point, in our DFT code (156 atoms): 716 s on 16 vCPUs (AMD EPYC 9755)."]}